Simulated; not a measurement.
{"material": "F-43m AlSb(110) on Pna2₁ BiInO₃(010)", "family": "junctions of semiconductors and insulators", "design": {"substrate": "BiInO3", "film": "AlSb", "fit": 1}, "method": "One abrupt interface between two stoichiometric slabs in vacuum, at 0 K, with the film strained to the substrate. Indices are on the axes of each space group's standard setting. Each crystal was relaxed beforehand in r²SCAN+rVV10 in VASP. The learned potential PET-MAD ranked its faces and endings, and with D3 chose the arrangement, and but for magnetic metals and some other magnets set the film's thinning and inner displacements and each slab's far face, which DFT holds as they are. r²SCAN+rVV10 in our DFT code (PAW, 480 eV, dipole correction) relaxed up to 6 Å on each side of the interface, and the same atoms of each slab alone, for up to three pairs of endings. The values are those of the pair with the highest work of separation less the cost of its two cuts, which is the potential's less what the bare slabs gain in DFT. Band edges are those of the unstrained bulk crystals in HSE06, plus any spin–orbit shift, lined up by the atoms' potentials in each slab's middle, and followed to the interface along any field there. The spin–orbit shifts of BiInO₃ are HSE06's own, on that build. They're how far the whole zone's edges move, against the mean potential, when the coupling is turned on. The spin–orbit shifts of AlSb are from r²SCAN in VASP.", "check_against_measurements": {"summary": "The valence offsets were compared with published measurements on 103 pairs, whatever face was measured, and the conduction offsets on 40, many of them derived from measured gaps. They were 0.91 and 0.93 eV off (root mean square). Half of the valence offsets were within 0.38 eV, but 19 missed by over 1 eV, and the worst by 3.9 eV. Sorted afterwards, those with a face that is said to be made neutral by a partly filled plane, or with a warning of a field, did no better than predicting no change, and those with a gap of over 6 eV were about 1.2 eV off. The work and the dipole are unchecked. About a fifth of the library was added after this comparison: most of its magnets, ordered alloys and semimetals, every crystal of over 24 atoms, and those with Pr, Nd or a noble gas.", "properties": {"valence offset": {"bar": "missed, with a mean error in a change of 0.92 eV, against a bar of 0.35 and 1.76 for predicting no change", "least_change_taken_as_resolved": "0.95 eV"}, "conduction offset": {"bar": "missed, with a mean error in a change of 0.70 eV, against a bar of 0.35 and 1.42 for predicting no change", "least_change_taken_as_resolved": "0.95 eV"}}}, "known_limit": "Our DFT code often warns that a k-mesh, which is shifted off Γ, lacks the crystal's symmetry. For 107 bulk crystals with that warning, the HSE06 gaps were within 0.1 eV of VASP's. Its effect on the slabs is untested.", "warnings": ["Nothing tests how far the two crystals would react in time, or whether this interface could be grown. Other faces, endings or oxygen contents can give very different values."], "caution": "Some of these results are doubtful; see the notes after them.", "substrate": {"formula": "BiInO3", "space_group": "Pna2_1", "lattice_lengths_A": [5.972, 5.618, 8.322], "face": "(010)", "cells_in_the_ending": 1, "outer_planes_before_relaxing": "O₂, O at 0.5 Å, Bi₂In₂ at 1.1 Å, O₂ at 1.9 Å", "on_the_relaxed_bare_face": "each element's outermost atom lies at a depth of 0.0 Å for O, 0.7 Å for Bi and 1.1 Å for In", "hse06_gap_eV": 3.68, "r2scan_rvv10_gap_without_spin_orbit_coupling_eV": 3.42, "spin_orbit_coupling_included": true, "bare_ionisation_energy_eV": 6.65, "bare_electron_affinity_eV": 2.98}, "film": {"formula": "AlSb", "space_group": "F-43m", "lattice_lengths_A": [6.165, 6.165, 6.165], "face": "(110)", "cells_in_the_ending": 1, "outer_planes_before_relaxing": "AlSb, AlSb at 2.2 Å", "on_the_relaxed_bare_face": "each element's outermost atom lies at a depth of 0.0 Å for Sb and 0.9 Å for Al", "note": "The lattice lengths are the unstrained crystal's, and the bare levels the strained film's.", "hse06_gap_eV": 1.55, "r2scan_rvv10_gap_without_spin_orbit_coupling_eV": 1.45, "spin_orbit_coupling_included": true, "bare_ionisation_energy_eV": 4.89, "bare_electron_affinity_eV": 3.34}, "fit": "2 cells of AlSb(110) on 1 of BiInO₃(010), with [001] along [100], in 49.7 Å² and 114 atoms; the film is strained by −3.1% and −4.5% in the plane and +2.6% along its normal", "values": {"valence_offset_eV": 2.38, "conduction_offset_eV": 0.25, "work_of_separation_J_per_m2": 1.68, "shortest_distance_across_A": 1.76, "interface_dipole_eV": 0.61, "alignment": "staggered (type II), with the lower conduction edge in BiInO₃ and the higher valence edge in AlSb"}, "standard_errors": {}, "definitions": {"valence_offset_eV": "The film's valence edge less the substrate's.", "conduction_offset_eV": "The film's conduction edge less the substrate's.", "work_of_separation_J_per_m2": "The energy to part the interface into two relaxed slabs, with the film still strained.", "shortest_distance_across_A": "The shortest distance between an atom of the substrate and one of the film.", "interface_dipole_eV": "How far joining raises the film's levels against the substrate's, from where a common vacuum level puts them."}, "search": ["the learned potential PET-MAD, with D3's dispersion, relaxed 32 placings, and has a work of separation of 1.67 J/m² for this one", "BiInO₃ ends, before relaxing and in one cell of its face, in O₂, O at 0.5 Å, Bi₂In₂ at 1.1 Å, O₂ at 1.9 Å", "AlSb ends, before relaxing and in one cell of its face, in AlSb, AlSb at 2.2 Å"], "other_endings": [], "bonding": "shortest distance across 1.76 Å (Al–O, the film's atom first); contacts within 1.17 times their covalent radii and 0.7 Å of both atoms' shortest: Al–O 4.0 per nm² at 1.76–1.79 Å, Sb–In 4.0 per nm² at 2.96–3.09 Å, Sb–Bi 2.0 per nm² at 3.33 Å", "structure": {"cell_A": [[5.972, 0.0, 0.0], [0.0, 8.322, 0.0], [0.0, 0.0, 56.0]], "symbols": "O O O Bi In In Bi O O O O O O Bi In In Bi O O O O O O Bi In In Bi O O O O O O Bi In In Bi O O O O O O Bi In In Bi O O O O O O Bi In In Bi O O O O O O Bi In In Bi O O O Al Sb Al Sb Al Sb Al Sb Al Sb Al Sb Al Sb Al Sb Al Sb Al Sb Al Sb Al Sb Al Sb Al Sb Al Sb Al Sb Al Sb Al Sb Al Sb Al Sb Al Sb Al Sb", "substrate_atoms": 70, "positions_from_the_learned_potential_A": [[4.52, 7.03, 6.58], [4.24, 1.94, 6.72], [5.77, 4.33, 7.1], [3.59, 3.95, 7.28], [0.15, 6.37, 7.64], [0.11, 2.24, 7.69], [3.06, 8.3, 7.25], [0.47, 0.25, 8.28], [2.16, 6.23, 8.24], [1.92, 2.89, 8.5], [4.62, 3.12, 9.17], [5.12, 6.32, 9.55], [3.4, 0.26, 9.43], [5.68, 0.03, 10.32], [2.98, 2.26, 10.24], [3.04, 6.46, 10.18], [0.4, 4.25, 10.3], [2.68, 4.47, 10.94], [0.99, 2.2, 11.14], [1.3, 7.11, 11.34], [4.21, 7.12, 11.96], [3.97, 2.22, 12.16], [5.69, 4.45, 12.41], [3.34, 4.17, 13.05], [0.0, 6.47, 13.05], [5.97, 2.31, 13.05], [2.64, 0.01, 13.06], [0.28, 0.29, 13.7], [2.01, 6.38, 13.95], [1.76, 2.96, 14.15], [4.74, 2.96, 14.77], [4.99, 6.38, 14.96], [3.26, 0.29, 15.22], [5.62, 0.01, 15.85], [2.98, 2.31, 15.86], [2.99, 6.47, 15.86], [0.35, 4.17, 15.87], [2.71, 4.45, 16.5], [0.98, 2.22, 16.76], [1.23, 7.12, 16.96], [4.21, 7.12, 17.58], [3.97, 2.22, 17.77], [5.69, 4.45, 18.03], [3.34, 4.17, 18.66], [0.0, 6.47, 18.67], [5.97, 2.31, 18.67], [2.64, 0.01, 18.68], [0.28, 0.29, 19.31], [2.01, 6.38, 19.57], [1.76, 2.96, 19.77], [4.73, 2.92, 20.42], [5.01, 6.38, 20.6], [3.31, 0.3, 20.79], [5.56, 0.11, 21.43], [2.94, 2.32, 21.53], [2.99, 6.45, 21.47], [0.3, 4.19, 21.42], [2.62, 4.48, 22.26], [0.93, 2.23, 22.37], [1.41, 7.38, 22.66], [4.26, 7.11, 23.15], [3.9, 1.77, 23.33], [5.46, 4.4, 23.45], [3.01, 4.31, 24.52], [0.02, 6.37, 24.12], [5.79, 2.29, 24.18], [2.76, 8.17, 24.38], [0.47, 0.3, 24.98], [1.92, 6.11, 24.95], [1.2, 3.35, 25.46], [5.69, 4.09, 48.55], [4.41, 6.17, 49.42], [3.27, 6.18, 47.01], [1.68, 4.1, 46.82], [0.22, 4.09, 44.61], [4.62, 6.17, 44.68], [3.23, 6.16, 42.42], [1.67, 4.08, 42.42], [0.25, 4.08, 40.18], [4.65, 6.16, 40.18], [3.23, 6.16, 37.94], [1.67, 4.08, 37.94], [0.25, 4.08, 35.71], [4.65, 6.16, 35.71], [3.23, 6.16, 33.47], [1.67, 4.08, 33.47], [0.2, 4.13, 31.27], [4.6, 6.21, 31.21], [3.24, 6.19, 28.92], [1.7, 4.1, 29.13], [0.33, 3.83, 26.92], [4.8, 6.04, 26.79], [5.69, 8.25, 48.55], [4.41, 2.01, 49.42], [3.27, 2.02, 47.01], [1.68, 8.26, 46.82], [0.22, 8.25, 44.61], [4.62, 2.01, 44.68], [3.23, 2.0, 42.42], [1.67, 8.24, 42.42], [0.25, 8.25, 40.18], [4.65, 2.0, 40.18], [3.23, 2.0, 37.94], [1.67, 8.24, 37.94], [0.25, 8.25, 35.71], [4.65, 2.0, 35.71], [3.23, 2.0, 33.47], [1.67, 8.24, 33.47], [0.31, 8.2, 31.17], [4.72, 1.96, 31.31], [3.19, 2.0, 29.18], [1.63, 8.26, 28.86], [5.96, 0.09, 26.7], [4.33, 2.09, 26.87]], "relaxed_positions_A": [[4.52, 7.03, 6.58], [4.24, 1.94, 6.72], [5.77, 4.33, 7.1], [3.59, 3.95, 7.28], [0.15, 6.37, 7.64], [0.11, 2.24, 7.69], [3.06, 8.3, 7.25], [0.47, 0.25, 8.28], [2.16, 6.23, 8.24], [1.92, 2.89, 8.5], [4.62, 3.12, 9.17], [5.12, 6.32, 9.55], [3.4, 0.26, 9.43], [5.68, 0.03, 10.32], [2.98, 2.26, 10.24], [3.04, 6.46, 10.18], [0.4, 4.25, 10.3], [2.68, 4.47, 10.94], [0.99, 2.2, 11.14], [1.3, 7.11, 11.34], [4.21, 7.12, 11.96], [3.97, 2.22, 12.16], [5.69, 4.45, 12.41], [3.34, 4.17, 13.05], [0.0, 6.47, 13.05], [5.97, 2.31, 13.05], [2.64, 0.01, 13.06], [0.28, 0.29, 13.7], [2.01, 6.38, 13.95], [1.76, 2.96, 14.15], [4.74, 2.96, 14.77], [4.99, 6.38, 14.96], [3.26, 0.29, 15.22], [5.62, 0.01, 15.85], [2.98, 2.31, 15.86], [2.99, 6.47, 15.86], [0.35, 4.17, 15.87], [2.71, 4.45, 16.5], [0.98, 2.22, 16.76], [1.23, 7.12, 16.96], [4.21, 7.12, 17.58], [3.97, 2.22, 17.77], [5.69, 4.45, 18.03], [3.34, 4.17, 18.66], [0.0, 6.47, 18.67], [5.97, 2.31, 18.67], [2.64, 0.01, 18.68], [0.28, 0.29, 19.31], [2.01, 6.38, 19.57], [1.76, 2.96, 19.77], [4.72, 2.93, 20.41], [5.01, 6.38, 20.59], [3.32, 0.3, 20.78], [5.56, 0.11, 21.43], [2.95, 2.33, 21.54], [2.99, 6.45, 21.47], [0.3, 4.18, 21.44], [2.62, 4.48, 22.24], [0.94, 2.23, 22.36], [1.41, 7.36, 22.66], [4.25, 7.09, 23.15], [3.94, 1.75, 23.3], [5.47, 4.4, 23.46], [3.02, 4.32, 24.53], [0.01, 6.37, 24.13], [5.81, 2.28, 24.18], [2.76, 8.16, 24.37], [0.45, 0.29, 24.99], [1.91, 6.12, 24.96], [1.21, 3.32, 25.48], [5.69, 4.1, 48.59], [4.4, 6.18, 49.46], [3.26, 6.18, 47.05], [1.67, 4.1, 46.86], [0.22, 4.09, 44.66], [4.61, 6.18, 44.72], [3.23, 6.17, 42.46], [1.66, 4.09, 42.46], [0.24, 4.09, 40.22], [4.65, 6.17, 40.22], [3.23, 6.17, 37.99], [1.66, 4.09, 37.99], [0.24, 4.09, 35.75], [4.65, 6.17, 35.75], [3.23, 6.17, 33.51], [1.66, 4.09, 33.51], [0.19, 4.14, 31.32], [4.59, 6.21, 31.24], [3.21, 6.19, 28.96], [1.68, 4.09, 29.16], [0.34, 3.81, 26.93], [4.78, 6.0, 26.8], [5.69, 8.26, 48.59], [4.4, 2.02, 49.46], [3.26, 2.02, 47.05], [1.67, 8.26, 46.86], [0.22, 8.26, 44.66], [4.61, 2.01, 44.72], [3.23, 2.01, 42.46], [1.66, 8.25, 42.46], [0.24, 8.25, 40.22], [4.65, 2.01, 40.22], [3.23, 2.01, 37.99], [1.66, 8.25, 37.99], [0.24, 8.25, 35.75], [4.65, 2.01, 35.75], [3.23, 2.01, 33.51], [1.66, 8.25, 33.51], [0.31, 8.2, 31.22], [4.71, 1.97, 31.34], [3.18, 2.0, 29.22], [1.61, 8.26, 28.88], [5.94, 0.08, 26.7], [4.3, 2.09, 26.86]], "largest_force_eV_per_A": 0.062}, "notes_on_the_results": {"warnings": ["The comparison with measurements had no search of the whole zone, and took every spin–orbit shift from r²SCAN, so it doesn't test how the edges of BiInO₃ are found here."]}, "run_times": ["structure search with the learned potential PET-MAD and D3 (114 atoms): 407 s on 16 vCPUs (AMD EPYC).", "r²SCAN+rVV10 potentials and edges of a bulk crystal in our DFT code, 2 runs (2 to 20 atoms): 8 to 10 s each on 16 vCPUs (AMD EPYC).", "HSE06 band edges of a bulk crystal in our DFT code (20 atoms): 13 s on 60 vCPUs (AMD EPYC).", "HSE06 band edges of a bulk crystal in our DFT code (2 atoms): 15 s on 16 vCPUs (AMD EPYC).", "r²SCAN+rVV10 relaxation of a slab in our DFT code, 3 runs (44 to 114 atoms): 42 to 248 s each on 16 vCPUs (AMD EPYC).", "r²SCAN+rVV10 single point of a slab in our DFT code, 3 runs (44 to 114 atoms): 20 to 147 s each on 16 vCPUs (AMD EPYC).", "HSE06 band edges of BiInO₃, at listed points and over the zone, in our DFT code (20 atoms): 39 s on 16 vCPUs (Intel Xeon).", "HSE06 band edges of BiInO₃ over the zone, without and with spin–orbit coupling, each started from r²SCAN, in our DFT code (20 atoms): 426 s on 16 vCPUs (Intel Xeon).", "HSE06 band edges of AlSb, at listed points and over the zone, in our DFT code (2 atoms): 10 s on 16 vCPUs (AMD EPYC)."]}